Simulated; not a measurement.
{"formula": "FrPt2S3", "space_group": "R-3m", "property": "Bader charges", "method": {"name": "r²SCAN+rVV10, with Bader's analysis of the density", "program": "our DFT code", "known_error": "In our tests on over 100 crystals, our DFT code's and VASP's mean charges of an element differed by 0.01 e in the median, and by about 0.3 e at most, in perchlorates, where our DFT code's match a calculation with all the electrons."}, "notes": ["Sites are numbered by element in the order of the structure's list, and are given only where an element's atoms differ by 0.05 e or more.", "A Bader charge is not an oxidation state: in a salt it's usually smaller, and in an alloy it also counts how the atoms share the space.", "Our own script averages the atoms' charges, and gives any maximum of the density on a bond between two like atoms of a non-metal or metalloid to those atoms.", "The values leave out spin–orbit coupling.", "The remaining notes are on the crystal's structure and ground state.", "Nearly all the compounds of Fr from which the hull is built are copies of like elements' compounds, so a missing competing phase is likelier than usual.", "The gap in r²SCAN+rVV10 is typically 20 to 30% too narrow, by our tests.", "With spin–orbit coupling a gap in r²SCAN+rVV10 is usually too narrow, so it needn't be nearer the real one than the gap without."], "structure": {"cell": {"a": 7.076, "c": 21.473}, "sites": [["Fr", "6c", 0, 0, 0.195], ["Pt", "3a", 0, 0, 0], ["Pt", "9e", 0.5, 0, 0], ["S", "18h", 0.1627, 0.8373, 0.6118]], "relaxed_in": "r²SCAN+rVV10", "starting_structure": "a guess, made by putting other elements into another crystal's structure, with its cell estimated from like compounds, by learned potentials and a fit to DFT's volumes"}, "values": {"mean_charges_e": {"Fr": 0.83, "Pt": 0.27, "S": -0.46}, "charges_of_unlike_sites_e": {"Pt1": 0.5, "Pt2": 0.2}, "mean_basin_volumes_Å3": {"Fr": 40.9, "Pt": 19.3, "S": 24.3}}, "ground_state": {"method": "r²SCAN+rVV10", "program": "our DFT code", "energy_above_hull_meV_per_atom": 0, "magnetic_order": "none"}, "run_times": {"this_property": ["Our DFT code, r²SCAN+rVV10 single point with Bader charges (12 atoms, 162 k-points): 1.7 min on 4 vCPUs (Intel Xeon)."]}}